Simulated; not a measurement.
{"property": "binding of a point defect to a dislocation", "host": "W", "host_structure": "bcc", "dislocation": "1/2⟨111⟩ 71° mixed dislocation", "burgers_vector": "1/2⟨111⟩, 2.73 Å long", "line": "⟨111⟩", "glide_plane": "{110}", "defect": "Ta in place of W", "series": ["Substitutes for W, and its vacancy, at the 1/2⟨111⟩ 71° mixed dislocation in W, by defect", "Ta in place of W at the dislocations of W, by dislocation", "Substitutional Ta at the 1/2⟨111⟩ 71° mixed dislocation in bcc elements, by host"], "definition": "The defect's energy in the perfect crystal less that at its best place found at the core, each over the same cell without it, so that a positive value means attraction. The defect is defined by the atoms added and removed, and may take any shape.", "cell": "A periodic cell of 609 atoms, 8.2 Å long along the line, has two straight dislocations of opposite sign. Each lies 22 Å from the nearest other, and the cell was strained to cancel its mean normal stresses across the line, which leaves shear stresses of up to 0.9 GPa. One dislocation takes the defect.", "method": "Plane-wave PAW DFT in our DFT code, at 0 K, with no vibrations or spin–orbit coupling. Every run has a cutoff of 330 eV (the middle of its fade, and below the program's default for many elements), with our DFT code's larger frozen core for W, and Gaussian smearing of 0.25 eV. PBEsol relaxed the structures, at its own lattice. The values in r²SCAN and RPBE are single points on those, scaled to each one's own volume. Each supercell's energy follows our DFT code's search for lower electronic states, magnetic ones included. The reference is a perfect supercell of 216 atoms with the same length along the line. Forces are under 0.02 eV/Å, with the atoms over 11 Å across the line from the defect held, on a 1×1×2 k-mesh that is shifted by a quarter step. Half-shifted meshes of 2×2×8 and 3×3×8 in the two cells, run from the same moments with no new search, change PBEsol's binding by +0.03 eV, which is added to each method's value. They also decide between places within 0.08 eV.", "search": "At the core the learned potential PET-MAD made 31 relaxations, from unlike sites and from random leaps. DFT relaxed 5 structures: the lowest of those and some sites picked for their strain or bonding. The perfect crystal was searched likewise, with 1 in DFT.", "known_errors": "This kind of calculation narrowly missed its check against measurements. r²SCAN gave 9 of 13 bindings within a factor of 1.5 (median error 18%), while H in Al, N in Fe, O in Ta and Ag in Al were 36 to 70% too weak. Differences between like cases had 13 of 16 signs right, but a median error of 53%, where 50% was allowed. That covers only the hosts Al, Fe, Ni, Cu, Ag, Ta and W. In a test with embedded-atom potentials, this cell bound a vacancy 9% more strongly in W and 9% more strongly in Fe than a cell over twice as wide. In 5 DFT repeats, a line at least half as long again changed the binding by 0.015 eV (3%) on average. In 11 random cases, a search twice as wide and from another seed changed none by over 0.03 eV (3%). On nine bindings in Al, Cu, Mo and W, eight of them in smaller cells, r²SCAN in VASP differed by 0.012 eV (2%) on average, and by at most 0.035 eV (9%). On 27 in Al, Nb and Ta it differed by 0.029 eV (4%) on average, and most for Fe, whose moments differed too: by 0.12 eV (14%) in Ta, and by 0.23 eV in Nb, where our DFT code found no binding. In 58 tests of r²SCAN, PBEsol and RPBE on small cells, these settings gave forces within 0.5% of those at 600 eV with the default cores.", "binding_energy_eV": {"PBEsol": 0.24, "r²SCAN": 0.27, "RPBE": 0.25}, "agreement": "All find attraction. They span 0.03 eV, or 12% of their mean size.", "by_place": {"about": "PBEsol's binding at each unlike place that it relaxed, on the relaxations' mesh, plus the finer meshes' change of the best place's binding. So the other rows can be 0.1 eV off.", "columns": ["x from the core's middle (Å)", "y", "the clean site's volume (% over the crystal's)", "nearest atoms", "binding (eV)"], "rows": [[-1.5, 1.9, 13.0, "11 W at 2.73–3.32 Å", 0.24], [0.0, 4.0, 9.2, "14 W at 2.75–3.30 Å", 0.21], [-16.2, 0.2, -0.1, "14 W at 2.74–3.16 Å", 0.02, "between the dislocations"], [0.0, -2.7, -5.1, "14 W at 2.62–3.12 Å", -0.18], [1.2, -0.4, -2.9, "10 W at 2.50–3.07 Å", -0.36]]}, "structures_in_PBEsol": {"about": "Of the main states. Atoms are given in Å from the guest, with z along the line, and at the core y normal to {110}. The crystal's nearest neighbours are 2.73 Å apart. A Löwdin charge depends on its basis, and suits only a comparison of the two places.", "clean_core": {"atoms_unlike_the_crystal's_by_common_neighbour_analysis_in_2.73_ang_of_line": {"other": 4}}, "at_the_core": {"ang_from_the_core's_middle": 2.4, "side": "away from the extra half-plane (stretched)", "clean_site's_Voronoi_volume_percent_over_the_crystal's": 13.0, "nearest_atoms": "11 W at 2.73–3.32 Å", "ang_off_its_site": 0.06, "host_atoms_that_moved_over_0.3_bonds": 0, "Lowdin_charge_e": 0.11, "moment_added_to_the_cell_muB": 0.0, "atoms": ["Ta 0.00 0.00 0.00", "W -1.25 2.23 0.95", "W 0.39 -2.42 -1.22", "W -0.06 0.02 2.75", "W -0.05 0.01 -2.76", "W 1.59 2.14 -0.77", "W 0.38 -2.40 1.53", "W -2.83 0.12 -0.99", "W -1.99 -2.21 0.69", "W -1.25 2.21 -1.79", "W 1.57 2.11 1.97", "W -2.82 0.13 1.74", "W 3.20 0.03 1.22", "W 3.19 0.04 -1.52", "W 2.70 -2.35 -0.32", "W -1.98 -2.21 -2.04"]}, "in_the_perfect_crystal": {"nearest_atoms": "14 W at 2.75–3.16 Å", "ang_off_its_site": 0.0, "host_atoms_that_moved_over_0.3_bonds": 0, "Lowdin_charge_e": 0.07, "moment_added_to_the_cell_muB": 0.0, "atoms": ["Ta 0.00 0.00 0.00", "W -2.59 0.00 -0.92", "W 2.59 0.00 0.92", "W 1.30 -2.24 -0.92", "W -1.30 -2.24 0.92", "W -1.30 2.24 0.92", "W 0.00 0.00 -2.75", "W 0.00 0.00 2.75", "W 1.30 2.24 -0.92", "W 1.29 2.23 1.82", "W -2.58 0.00 1.82", "W -1.29 -2.23 -1.82", "W 1.29 -2.23 1.82", "W 2.58 0.00 -1.82", "W -1.29 2.23 -1.82"]}}, "run_times": ["PBEsol relaxation of the host alone in the dipole's cell, with a search for lower electronic states, in our DFT code (609 atoms): 134 s on one H200.", "a search of a defect's sites and shapes, with the learned potential PET-MAD, 2 runs (216 to 609 atoms): 66 to 81 s each on 16 vCPUs (AMD EPYC, Intel Xeon).", "PBEsol relaxation of the defect in the dipole's cell, with a search for lower electronic states, in our DFT code, 5 runs (609 atoms): 124 to 134 s each on one H100.", "PBEsol single point of the host alone in the dipole's cell, on a finer mesh, in our DFT code (609 atoms): 82 s on one H100.", "PBEsol single point of the defect in the dipole's cell, on a finer mesh, in our DFT code, 2 runs (609 atoms): 85 to 90 s each on one H100.", "r²SCAN single point of the defect in the dipole's cell, with a search for lower electronic states, in our DFT code (609 atoms): 188 s on one H100.", "r²SCAN single point of the host alone in the dipole's cell, with a search for lower electronic states, in our DFT code (609 atoms): 190 s on one H200.", "RPBE single point of the defect in the dipole's cell, with a search for lower electronic states, in our DFT code (609 atoms): 106 s on one H100.", "RPBE single point of the host alone in the dipole's cell, with a search for lower electronic states, in our DFT code (609 atoms): 99 s on one H100.", "PBEsol relaxation of the host alone in the perfect supercell, with a search for lower electronic states, in our DFT code (216 atoms): 1,036 s on 8 vCPUs (AMD EPYC).", "PBEsol relaxation of the defect in the perfect supercell, with a search for lower electronic states, in our DFT code (216 atoms): 1,173 s on 8 vCPUs (Intel Xeon).", "PBEsol single point of the host alone in the perfect supercell, on a finer mesh, in our DFT code (216 atoms): 25 s on one H200.", "PBEsol single point of the defect in the perfect supercell, on a finer mesh, in our DFT code (216 atoms): 27 s on one H200.", "r²SCAN single point of the defect in the perfect supercell, with a search for lower electronic states, in our DFT code (216 atoms): 2,210 s on 8 vCPUs (AMD EPYC).", "r²SCAN single point of the host alone in the perfect supercell, with a search for lower electronic states, in our DFT code (216 atoms): 1,299 s on 8 vCPUs (AMD EPYC).", "RPBE single point of the defect in the perfect supercell, with a search for lower electronic states, in our DFT code (216 atoms): 1,270 s on 8 vCPUs (AMD EPYC).", "RPBE single point of the host alone in the perfect supercell, with a search for lower electronic states, in our DFT code (216 atoms): 767 s on 8 vCPUs (AMD EPYC)."]}